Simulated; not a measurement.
{"formula": "Sc4Mg3Al", "space_group": "R-3m", "property": "orbital make-up of the electronic states", "method": {"name": "r²SCAN, with Löwdin's projections of the states", "program": "our DFT code", "known_error": "In our tests on 61 crystals, our DFT code and VASP agreed within 0.05 eV on a centre and 1 point on a share nine times in ten, but another choice of orbitals often changes a share by 10 to 60% of itself, and typically moves a centre by 0.1 eV, or by 0.3 for an early metal's d and 0.7 for a metal's p."}, "notes": ["Our DFT code projects the states on free atoms' orbitals, made orthogonal by Löwdin's method, and our own script averages over energy, so counts and shares are approximate.", "A shell's centre is the mean energy of the middle 80% of its filled states, over all its element's atoms, and its marks are the means around their 10% and 90% points. Its count includes its share of the bonds, so a formally empty shell has one too.", "Energies are from the Fermi level, and states are counted down to −17 eV. A shell may have gaps between its marks, so its centre is a mean and needn't be a level. Weight in a distant band can pull a mark far out, and the centre too.", "Densities of states are of both spins, and are converged to about 5%, except beside narrow peaks and in dips. Those at the Fermi level are averaged over about 0.1 eV, so beside a steep edge they take in its tail.", "The rest of the states lies in shells that aren't named, such as most elements' outer s, or in no orbital, as between the atoms. Most metals' empty p shells aren't projected on, so their neighbours' counts and shares take in part of that weight.", "The d shell of Sc is wide enough to take in part of the neighbours' states, so its weight in the filled states and at the Fermi level can be too high."], "structure": {"cell": {"a": 4.995, "c": 24.479}, "sites": [["Sc", "6c", 0, 0, 0.1282], ["Sc", "6c", 0, 0, 0.3786], ["Mg", "3a", 0, 0, 0], ["Mg", "6c", 0, 0, 0.2527], ["Al", "3b", 0, 0, 0.5]], "relaxed_in": "r²SCAN", "starting_structure": "a guess, made by putting other elements into a known structure and scaling its cell"}, "values": {"filled_shells": {"Sc 3d": {"electrons_per_atom": 2.0, "centre_eV": -1.06, "lower_mark_eV": -3.0, "upper_mark_eV": -0.1}, "Al 3p": {"electrons_per_atom": 3.1, "centre_eV": -1.99, "lower_mark_eV": -3.9, "upper_mark_eV": -0.7}}, "states_at_the_fermi_level_per_eV_per_atom": 0.9, "mean_states_per_eV_per_atom_in_ranges_from_the_fermi_level": {"−1.5 to 0 eV": 0.8, "−0.3 to 0 eV": 0.94, "0 to 0.3 eV": 0.74, "0 to 1.5 eV": 0.88}, "shares_at_the_fermi_level_percent": {"Sc 3d": 80, "Al 3p": 3, "the rest": 17}, "states_at_the_fermi_level_per_eV_per_atom_of_its_element": {"Sc 3d": 1.44, "Al 3p": 0.22}}, "ground_state": {"method": "r²SCAN", "program": "our DFT code", "energy_above_hull_meV_per_atom": 7, "magnetic_order": "none"}, "notes_on_the_results": {"notes": ["Within 1.5 eV of the Fermi level the density of states, per eV and atom and averaged over about 0.1 eV, is highest (1.49) at the upper end of that range. Within 1.5 eV of the Fermi level it is lowest (0.57) at −0.80 eV."]}, "run_times": {"this_property": ["Our DFT code, r²SCAN single point with density of states (8 atoms, 8×8×8 k-mesh, 16×16×16 k-mesh for the density of states): 27 s on 16 vCPUs (Intel Xeon)."]}}